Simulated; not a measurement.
{"formula": "Ba3LaLuS6", "space_group": "R-3c", "property": "orbital make-up of the electronic states", "method": {"name": "r²SCAN+rVV10, with Löwdin's projections of the states", "program": "our DFT code", "known_error": "In our tests on 61 crystals, our DFT code and VASP agreed within 0.05 eV on a centre and 1 point on a share nine times in ten, but another choice of orbitals often changes a share by 10 to 60% of itself, and typically moves a centre by 0.1 eV, or by 0.3 for an early metal's d and 0.7 for a metal's p."}, "notes": ["Our DFT code projects the states on free atoms' orbitals, made orthogonal by Löwdin's method, and our own script averages over energy, so counts and shares are approximate.", "A shell's centre is the mean energy of the middle 80% of its filled states, over all its element's atoms, and its marks are the means around their 10% and 90% points. Its count includes its share of the bonds, so a formally empty shell has one too.", "Energies are from the valence-band top, and states are counted down to −12 eV, or −17 for Ba 5p, La 5d, Lu 5d and S 3p. A shell may have gaps between its marks, so its centre is a mean and needn't be a level. Weight in a distant band can pull a mark far out, and the centre too.", "The shares of the highest filled and the lowest empty state are means over any states that are degenerate with them. Those within 0.3 eV can differ, since a flatter band nearby can outweigh that state.", "The rest of the states lies in shells that aren't named, such as most elements' outer s, or in no orbital, as between the atoms. Most metals' empty p shells aren't projected on, so their neighbours' counts and shares take in part of that weight.", "The empty d shell of Ba is projected on for the shares, and not for the counts.", "The d shells of Ba, La and Lu are wide enough to take in part of the neighbours' states, so their weight in the filled states can be too high.", "The f shell of La is empty in the free atom, so its count is mixed in from other states, and its weight in the filled states depends much on the projection.", "r²SCAN puts Lu's filled 4f levels too high, so their centre is too shallow.", "These states are calculated without spin–orbit coupling, which would split Ba 5p and Lu 4f.", "The remaining notes are on the crystal's structure and ground state.", "The gap in r²SCAN+rVV10 is typically 20 to 30% too narrow, by our tests."], "values": {"filled_shells": {"Ba 5p": {"electrons_per_atom": 6.0, "centre_eV": -11.81, "lower_mark_eV": -12.4, "upper_mark_eV": -10.6}, "La 5d": {"electrons_per_atom": 1.8, "centre_eV": null, "lower_mark_eV": null, "upper_mark_eV": -0.8}, "La 4f": {"electrons_per_atom": 0.2, "centre_eV": -0.96, "lower_mark_eV": -4.0, "upper_mark_eV": -0.2}, "Lu 5d": {"electrons_per_atom": 2.0, "centre_eV": null, "lower_mark_eV": null, "upper_mark_eV": -1.1}, "Lu 4f": {"electrons_per_atom": 14.0, "centre_eV": -3.26, "lower_mark_eV": -3.3, "upper_mark_eV": -3.2}, "S 3p": {"electrons_per_atom": 5.1, "centre_eV": -1.36, "lower_mark_eV": -2.5, "upper_mark_eV": -0.3}}, "shares_within_0.3_eV_of_the_valence_band_top_percent": {"S 3p": 90, "Ba 5d": 3, "La 5d": 1, "La 4f": 1, "Lu 4f": 1, "Lu 5d": 1, "the rest": 3}, "shares_within_0.3_eV_of_the_conduction_band_bottom_percent": {"La 5d": 37, "Ba 5d": 22, "Lu 5d": 21, "S 3p": 7, "La 4f": 2, "the rest": 11}, "shares_of_the_highest_filled_state_percent": {"S 3p": 91, "La 5d": 4, "Lu 4f": 1, "La 4f": 1, "Ba 5d": 1, "the rest": 2}, "shares_of_the_lowest_empty_state_percent": {"La 5d": 38, "Lu 5d": 23, "Ba 5d": 21, "S 3p": 5, "La 4f": 1, "the rest": 12}}, "structure": {"cell": {"a": 12.167, "c": 14.348}, "sites": [["Ba", "18e", 0.3753, 0, 0.25], ["La", "6a", 0, 0, 0.25], ["Lu", "6b", 0, 0, 0], ["S", "36f", 0.0243, 0.185, 0.3874]], "relaxed_in": "r²SCAN+rVV10", "starting_structure": "a guess, made by putting other elements into another crystal's structure, and relaxing or resizing it with learned potentials"}, "ground_state": {"method": "r²SCAN+rVV10", "program": "our DFT code", "energy_above_hull_meV_per_atom": 0, "magnetic_order": "none"}, "notes_on_the_results": {"notes": ["Part of La 5d lies far down, among the s bands, which pull its lower mark down to −11.1 eV, and can pull its centre too, which comes out at −2.83 eV, so neither is given as a value.", "Part of Lu 5d lies far down, among the s bands, which pull its lower mark down to −11.5 eV, and can pull its centre too, which comes out at −3.57 eV, so neither is given as a value.", "The highest energy at which Ba 5p holds most of the states is −11.54 eV, with no empty range between that and the next filled states."]}, "run_times": {"this_property": ["Our DFT code, r²SCAN+rVV10 single point with density of states, 2 runs (22 atoms, 3×3×3 k-mesh, 7×7×7 k-mesh for the density of states): 49 to 63 s each on 16 vCPUs (Intel Xeon).", "Of these, the runs added for the analysis of the shells (methods run: r²SCAN+rVV10) used 17 vCPU-minutes.", "Of these, the runs added for the analysis of the band edges (methods run: r²SCAN+rVV10) used 13 vCPU-minutes.", "A calculation may also rest on runs that weren't added for it."]}}